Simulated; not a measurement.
{"subject": "Diffusion of S in place of Ni, with one Ni vacancy, along the Σ3 (111)[1-10] symmetric tilt boundary of NiAl (CsCl type)", "series": ["Vacancies, alone or with a guest, diffusing along the Σ3 (111)[1-10] symmetric tilt boundary of NiAl (CsCl type), in which the moving element changes", "Diffusion of S in place of Ni, with one Ni vacancy, along grain boundaries of NiAl (CsCl type), in which the boundary changes"], "method": "Plane-wave PAW r²SCAN, at a cutoff of 480 eV, with no spin–orbit coupling, zero-point energy, tunnelling or entropy. The periodic cell has 128 sites and one defect, 8.1 Å from its images. Its size is fixed, as are the atoms at its second boundary, 13.6 Å away. The perfect crystal's cell has 128 sites, and meshes that are about as dense. A learned potential proposed the defect's forms and the hops between them, some of several atoms at once, within about 4.5 Å of the boundary. An optimiser of ours then relaxed on r²SCAN's forces the forms that might be lowest, and the forms and saddles of the lowest routes, aiming at 0.03 eV/Å, on 6 k-points and with a Gaussian smearing of 0.25 eV. Those runs had no spin. It passed by those of the host's hops that the potential, corrected by the case's DFT results, put about 0.3 eV or more under their route's top. Hops in which atoms pass from site to site in a ring round the cell, or that take an antisite about half its width from the rest of the defect, were left out. Each relaxed hop was traced from end to end, in steps that move no atom by more than about 1 Å, so a short one may have no points but its ends and its top. No frequencies were calculated. Each energy is a single point on 35 k-points, with a search for lower electronic states, extrapolated from a smearing of 0.15 eV. There the program solves a few k-points and interpolates to the rest, and the search's trials take a coarser mesh. The other methods are such single points on r²SCAN's deciding structures, on 35 k-points, scaled to their own volume of NiAl: PBEsol (360 eV, lengths × 0.9993) and RPBE (360 eV, lengths × 1.0186). Lengths, charges and moments are r²SCAN's. A route is a chain of hops that carries S on without end, at least partly along the named direction, and its migration barrier is its highest point over that defect's lowest form. A guest and its vacancy or extra atom travel together, within about half the cell's width, so routes on which they part are left out. Of the host's atoms only Ni was sent from site to site, so forms and routes with antisites weren't sought, though any that turned up count. They could raise or lower the barrier. Each migration barrier counts from the lowest state in its own cell, so where the boundary binds the mover it can have a higher one than the crystal and still carry more.", "known_errors": "In random cases without a gap, a second search, twice as hard and on another potential, changed the easiest direction's value by 0.03 eV on average (2% of the mean value), and by over 0.1 eV in 4 of 32, and the other direction's by 0.02 eV on average (1% of the mean value), and by over 0.1 eV in 3 of 32. In tests, mostly of metals' grain boundaries, a new search in a cell of about twice the area changed the easiest direction's value by 0.15 eV on average (8% of the mean value), and by over 0.1 eV in 7 of 12, and the other direction's by 0.13 eV on average (6% of the mean value), and by over 0.1 eV in 3 of 11. One ordered boundary or interface at 0 K isn't a real one, which is more disordered and has many routes. ", "lab_check": "Too few measurements could be compared to pass or fail our migration barriers in conducting compounds. The mean error of r²SCAN was 1.56 eV for 3 loosely measured activation energies of guests in films of TiN (205% of their size, with all of ours too high). Such measurements disagree widely, and a film may have open gaps between its grains.", "clean_boundary": {"method": "r²SCAN", "crystal": "CsCl type", "sigma": 3, "disorientation_deg": 60.0, "energy_J_m2": 0.834, "excess_volume_A": 0.34, "roomiest_hole_radius_A": 1.94, "roomiest_hole_radius_in_the_bulk_A": 1.6, "repeat_in_coincidence_cells": 1, "found_by": "A search of 665 trials on interatomic potentials, ranked by the learned PET-MAD, varied the grains' slide, the boundary's number of atoms and its repeat, at the crystal's composition. r²SCAN relaxed the lowest candidates, and this is the lowest of those that ended soundly, or the simplest that ties with it."}, "doubts": ["At the boundary a lone Ni vacancy's lowest route passes through antisites in r²SCAN. Those weren't sought systematically beside the guest, so the guest's barrier may be too high, and its values don't compare with that vacancy's."], "in_the_perfect_crystal": [{"defect": "S in place of Ni, with one Ni vacancy", "searched": {"PET-MAD": {"starts": 20, "forms": 8, "paths": 120}, "r²SCAN": {"forms": 2, "paths": 4, "further_tops_looked_at": 3}}, "forms": [{"form": "A", "S": {"neighbours_A": {"Al": [2.38, 2.38, 2.38, 2.38]}, "next_atom_beyond_those_A": 2.77, "Voronoi_volume_A3": 13.5, "from_the_nearest_Ni_site_A": 0.43, "Bader_charge_e": -1.9}, "emptiest_Ni_site_before_it_was_emptied": {"neighbours_A": {"Al": [2.48, 2.48, 2.48, 2.48, 2.48, 2.48, 2.48, 2.48], "Ni": [2.86, 2.86, 2.86, 2.86, 2.86, 2.86]}, "next_atom_beyond_those_A": 4.05, "Voronoi_volume_A3": 11.7}, "nearest_atom_to_that_site_now_A": 2.42, "S_to_that_A": 2.44, "over_the_lowest_form_eV": {"r²SCAN": 0.0}}, {"form": "B", "S": {"neighbours_A": {"Al": [2.42, 2.44, 2.54, 2.54, 2.56, 2.57, 2.71, 2.74], "Ni": [2.79, 2.8, 2.92, 2.97, 3.1, 3.11]}, "next_atom_beyond_those_A": 3.83, "Voronoi_volume_A3": 12.8, "from_the_nearest_Ni_site_A": 0.22, "Bader_charge_e": -1.77}, "emptiest_Ni_site_before_it_was_emptied": {"neighbours_A": {"Al": [2.48, 2.48, 2.48, 2.48, 2.48, 2.48, 2.48, 2.48], "Ni": [2.86, 2.86, 2.86, 2.86, 2.86, 2.86]}, "next_atom_beyond_those_A": 4.05, "Voronoi_volume_A3": 11.7}, "nearest_atom_to_that_site_now_A": 2.36, "S_to_that_A": 4.27, "over_the_lowest_form_eV": {"r²SCAN": 0.31}}], "main_hops": [{"hop": 1, "between_forms": ["A", "A"], "atoms_that_move_A": [["S", 2.01]], "S_at_the_top": {"neighbours_A": {"Al": [2.23, 2.23, 2.23, 2.24]}, "next_atom_beyond_those_A": 3.3, "Voronoi_volume_A3": 15.5, "Bader_charge_e": -1.84}, "top_over_its_two_ends_eV": {"r²SCAN": [0.7, 0.7]}, "top_over_the_lowest_form_eV": {"r²SCAN": 0.7}}, {"hop": 2, "between_forms": ["B", "A"], "atoms_that_move_A": [["Ni", 2.94]], "Ni_at_the_top": {"neighbours_A": {"S": [2.22], "Al": [2.23, 2.26, 2.31, 2.35]}, "next_atom_beyond_those_A": 2.95, "Voronoi_volume_A3": 14.7}, "top_over_its_two_ends_eV": {"r²SCAN": [2.37, 2.67]}, "top_over_the_lowest_form_eV": {"r²SCAN": 2.67}}], "lowest_route_in_any_direction": {"hops_in_a_repeat": 7, "repeat_A": 2.86, "highest_hop": 2, "migration_barrier_eV": {"r²SCAN": 2.67, "PBEsol": 2.5, "RPBE": 2.31}}}], "at_the_boundary": [{"defect": "S in place of Ni, with one Ni vacancy", "searched": {"PET-MAD": {"starts": 52, "forms": 48, "paths": 263}, "r²SCAN": {"forms": 4, "paths": 3, "further_tops_looked_at": 1}}, "forms": [{"form": "A", "S": {"height_A": 0.01, "neighbours_A": {"Al": [2.57, 2.59, 2.6, 2.92, 2.93, 2.94, 2.95, 2.96, 2.97]}, "next_atom_beyond_those_A": 3.45, "Voronoi_volume_A3": 17.3, "from_the_nearest_Ni_site_A": 1.18, "Bader_charge_e": -1.62}, "emptiest_Ni_site_before_it_was_emptied": {"height_A": 1.18, "neighbours_A": {"Al": [2.34, 2.41, 2.41, 2.41, 2.62, 2.62, 2.62], "Ni": [2.36, 2.72, 2.72, 2.72]}, "next_atom_beyond_those_A": 3.76, "Voronoi_volume_A3": 11.8}, "nearest_atom_to_that_site_now_A": 1.19, "S_to_that_A": 1.19, "over_the_lowest_form_eV": {"r²SCAN": 0.0}}, {"form": "B", "S": {"height_A": 1.03, "neighbours_A": {"Ni": [2.17, 2.35], "Al": [2.31, 2.47, 2.53, 2.71]}, "next_atom_beyond_those_A": 2.87, "Voronoi_volume_A3": 13.4, "from_the_nearest_Ni_site_A": 0.73, "Bader_charge_e": -1.55}, "emptiest_Ni_site_before_it_was_emptied": {"height_A": 1.18, "neighbours_A": {"Al": [2.34, 2.41, 2.41, 2.41, 2.62, 2.62, 2.62], "Ni": [2.36, 2.72, 2.72, 2.72]}, "next_atom_beyond_those_A": 3.76, "Voronoi_volume_A3": 11.8}, "nearest_atom_to_that_site_now_A": 1.55, "S_to_that_A": 3.59, "host_atoms_well_off_their_sites": 1, "over_the_lowest_form_eV": {"r²SCAN": 0.9}}, {"form": "C", "S": {"height_A": 0.01, "neighbours_A": {"Ni": [2.23], "Al": [2.41, 2.42, 2.46, 2.58]}, "next_atom_beyond_those_A": 3.2, "Voronoi_volume_A3": 16.0, "from_the_nearest_Ni_site_A": 1.35}, "emptiest_Ni_site_before_it_was_emptied": {"height_A": 1.18, "neighbours_A": {"Al": [2.34, 2.41, 2.41, 2.41, 2.62, 2.62, 2.62], "Ni": [2.36, 2.72, 2.72, 2.72]}, "next_atom_beyond_those_A": 3.76, "Voronoi_volume_A3": 11.8}, "nearest_atom_to_that_site_now_A": 2.28, "S_to_that_A": 3.66, "host_atoms_well_off_their_sites": 1, "over_the_lowest_form_eV": {"r²SCAN": 1.78}}], "main_hops": [{"hop": 1, "between_forms": ["B", "C"], "atoms_that_move_A": [["Ni", 2.12], ["S", 1.51], ["Al", 0.91]], "S_at_the_top": {"height_A": 0.57, "neighbours_A": {"Ni": [2.18, 2.76], "Al": [2.33, 2.38, 2.54]}, "next_atom_beyond_those_A": 3.02, "Voronoi_volume_A3": 15.1, "Bader_charge_e": -1.57}, "top_over_its_two_ends_eV": {"r²SCAN": [1.02, 0.14]}, "top_over_the_lowest_form_eV": {"r²SCAN": 1.92}}, {"hop": 2, "between_forms": ["C", "A"], "atoms_that_move_A": [["Ni", 3.1]], "Ni_at_the_top": {"height_A": 0.25, "neighbours_A": {"Al": [2.19, 2.22, 2.33, 2.47], "Ni": [2.28]}, "next_atom_beyond_those_A": 2.79, "Voronoi_volume_A3": 13.7}, "top_over_its_two_ends_eV": {"r²SCAN": [0.28, 2.06]}, "top_over_the_lowest_form_eV": {"r²SCAN": 2.06}}], "lowest_route_along_[1-10]": {"hops_in_a_repeat": 7, "repeat_A": {"[1-10]": 2.02, "[11-2]": 3.51}, "highest_hop": 2, "migration_barrier_eV": {"r²SCAN": 2.06, "PBEsol": 2.18, "RPBE": 1.81}}, "lowest_route_along_[11-2]": {"hops_in_a_repeat": 7, "repeat_A": {"[1-10]": 2.02, "[11-2]": 3.51}, "highest_hop": 2, "migration_barrier_eV": {"r²SCAN": 2.06, "PBEsol": 2.18, "RPBE": 1.81}}}], "result": {"in the perfect crystal": {"migration_barrier_eV": {"r²SCAN": 2.67, "PBEsol": 2.5, "RPBE": 2.31}}, "along [1-10]": {"migration_barrier_eV": {"r²SCAN": 2.06, "PBEsol": 2.18, "RPBE": 1.81}}, "along [11-2]": {"migration_barrier_eV": {"r²SCAN": 2.06, "PBEsol": 2.18, "RPBE": 1.81}}, "segregation_energy_eV_negative_if_bound": {"r²SCAN": -1.78, "PBEsol": -1.64, "RPBE": -1.52}, "easiest_top_over_the_lowest_state_in_the_perfect_crystal_eV": {"r²SCAN": 0.28, "PBEsol": 0.54, "RPBE": 0.29}, "easiest_direction_less_the_perfect_crystal_eV": {"r²SCAN": -0.61, "PBEsol": -0.31, "RPBE": -0.5}, "agreement": "The methods agree on the sign. In r²SCAN, PBEsol and RPBE the migration barrier is lower along the boundary. They span 0.30 eV, or 49% of the largest.", "with_the_segregation_energy_counted": {"about": "That difference plus the segregation energy is the change in the activation energy of the flux that this defect carries, while it's dilute and in equilibrium with the perfect crystal. A strongly bound one soon fills its sites, and then gains less. Another defect may carry more.", "easiest_direction_less_the_perfect_crystal_eV": {"r²SCAN": -2.39, "PBEsol": -1.96, "RPBE": -2.02}, "agreement": "The methods agree on the sign. In r²SCAN, PBEsol and RPBE that flux has a lower activation energy along the boundary. They span 0.43 eV, or 18% of the largest."}, "log10_rates": {"about": "The common logarithm of (kT/h) exp(−E/kT), per second, with that migration barrier as E. The prefactor is assumed, and entropies and correlation are left out, so it may be off by a few powers of ten. It's for a defect that is already there.", "at_100_C": {"easiest direction": {"r²SCAN": -14.9, "PBEsol": -16.6, "RPBE": -11.6, "spread": 5.0}, "perfect crystal": {"r²SCAN": -23.2, "PBEsol": -20.9, "RPBE": -18.3, "spread": 4.9}}, "at_400_C": {"easiest direction": {"r²SCAN": -2.3, "PBEsol": -3.2, "RPBE": -0.4, "spread": 2.8}, "perfect crystal": {"r²SCAN": -6.8, "PBEsol": -5.6, "RPBE": -4.1, "spread": 2.7}}}}, "structures": {"of": "S in place of Ni, with one Ni vacancy, at the boundary, relaxed in r²SCAN", "cell_A": [[8.0999, 0.0, 0.0], [4.05, 7.0148, 0.0], [0.0, 0.0, 27.1272]], "boundary_at_z_A": 13.56, "symbols": "Al Al Al Al Al Al Al Al Al Al Al Al Ni Ni Ni Ni Ni Ni Ni Ni Al Al Al Al Al Al Al Al Al Al Al Al Al Al Al Al Al Al Al Al Al Al Al Al Al Al Al Al Al Al Al Al Al Al Al Al Al Al Al Al Al Al Al Al Al Al Al Al Al Al Al Al Ni Ni Ni Ni Ni Ni Ni Ni Ni Ni Ni Ni Ni Ni Ni Ni Ni Ni Ni Ni Ni Ni Ni Ni Ni Ni Ni Ni Ni Ni Ni Ni Ni Ni Ni Ni Ni Ni Ni Ni Ni Ni Ni Ni Ni Ni Ni Ni Ni Ni Ni Ni Ni Ni S", "lowest_form_A": [[1.01, 0.58, 0.0], [3.04, 1.75, 1.76], [3.04, 1.75, 25.37], [3.04, 4.09, 0.0], [5.06, 5.26, 1.76], [5.06, 5.26, 25.37], [5.06, 0.58, 0.0], [7.09, 1.75, 1.76], [7.09, 1.75, 25.37], [7.09, 4.09, 0.0], [9.11, 5.26, 1.76], [9.11, 5.26, 25.37], [5.06, 2.92, 1.18], [5.06, 2.92, 25.95], [7.09, 6.43, 1.18], [7.09, 6.43, 25.95], [9.11, 2.92, 1.18], [9.11, 2.92, 25.95], [11.14, 6.43, 1.18], [11.14, 6.43, 25.95], [5.06, 2.92, 3.52], [1.01, 0.59, 5.11], [3.04, 1.76, 6.78], [5.07, 2.92, 8.45], [1.02, 0.59, 10.11], [3.03, 1.75, 11.76], [5.07, 2.93, 13.56], [3.03, 1.75, 15.36], [1.02, 0.59, 17.02], [5.07, 2.93, 18.68], [3.04, 1.76, 20.35], [1.01, 0.59, 22.02], [5.06, 2.92, 23.6], [7.09, 6.43, 3.52], [3.04, 4.09, 5.1], [5.07, 5.26, 6.78], [7.08, 6.44, 8.42], [3.05, 4.09, 10.01], [5.07, 5.27, 11.76], [7.31, 6.31, 13.56], [5.07, 5.27, 15.37], [3.05, 4.09, 17.12], [7.08, 6.44, 18.7], [5.07, 5.26, 20.35], [3.04, 4.09, 22.02], [7.09, 6.43, 23.61], [9.11, 2.92, 3.52], [5.07, 0.59, 5.1], [7.09, 1.76, 6.78], [9.12, 2.92, 8.42], [5.07, 0.6, 10.01], [7.1, 1.75, 11.76], [9.12, 3.18, 13.56], [7.1, 1.75, 15.37], [5.07, 0.6, 17.12], [9.12, 2.92, 18.7], [7.09, 1.76, 20.35], [5.07, 0.59, 22.02], [9.11, 2.92, 23.61], [11.14, 6.43, 3.52], [7.09, 4.09, 5.1], [9.12, 5.26, 6.74], [11.15, 6.44, 8.43], [7.08, 4.09, 10.01], [9.12, 5.27, 11.66], [10.93, 6.31, 13.56], [9.12, 5.27, 15.47], [7.08, 4.09, 17.12], [11.15, 6.44, 18.7], [9.12, 5.26, 20.39], [7.09, 4.09, 22.02], [11.14, 6.43, 23.61], [1.01, 0.58, 2.58], [3.04, 1.75, 4.29], [5.07, 2.92, 5.98], [1.01, 0.59, 7.58], [3.01, 1.74, 9.29], [5.07, 2.93, 10.97], [5.07, 2.93, 16.16], [3.01, 1.74, 17.83], [1.01, 0.59, 19.54], [5.07, 2.92, 21.14], [3.04, 1.75, 22.84], [1.01, 0.58, 24.54], [3.04, 4.09, 2.58], [5.06, 5.26, 4.28], [7.08, 6.44, 5.96], [3.03, 4.1, 7.57], [5.07, 5.3, 9.29], [7.12, 6.42, 10.93], [3.04, 4.1, 12.36], [3.04, 4.1, 14.77], [7.12, 6.42, 16.2], [5.07, 5.3, 17.84], [3.03, 4.1, 19.56], [7.08, 6.44, 21.17], [5.07, 5.26, 22.84], [3.04, 4.09, 24.55], [5.06, 0.58, 2.58], [7.09, 1.75, 4.29], [9.12, 2.92, 5.96], [5.07, 0.58, 7.57], [7.12, 1.74, 9.29], [9.12, 2.96, 10.92], [5.07, 0.59, 12.36], [5.07, 0.58, 14.77], [9.12, 2.96, 16.2], [7.12, 1.74, 17.83], [5.07, 0.58, 19.56], [9.12, 2.92, 21.17], [7.09, 1.75, 22.84], [5.06, 0.58, 24.55], [7.09, 4.09, 2.58], [9.12, 5.26, 4.28], [11.15, 6.44, 5.96], [7.1, 4.1, 7.57], [9.12, 5.26, 9.2], [11.12, 6.42, 10.93], [7.1, 4.1, 12.36], [7.1, 4.1, 14.77], [11.12, 6.42, 16.2], [9.12, 5.26, 17.93], [7.1, 4.1, 19.56], [11.15, 6.44, 21.17], [9.12, 5.26, 22.85], [7.09, 4.09, 24.55], [1.03, 0.61, 13.57]], "top_of_the_easiest_route_A": [[1.01, 0.58, 0.0], [3.04, 1.75, 1.76], [3.04, 1.75, 25.37], [3.04, 4.09, 0.0], [5.06, 5.26, 1.76], [5.06, 5.26, 25.37], [5.06, 0.58, 0.0], [7.09, 1.75, 1.76], [7.09, 1.75, 25.37], [7.09, 4.09, 0.0], [9.11, 5.26, 1.76], [9.11, 5.26, 25.37], [5.06, 2.92, 1.18], [5.06, 2.92, 25.95], [7.09, 6.43, 1.18], [7.09, 6.43, 25.95], [9.11, 2.92, 1.18], [9.11, 2.92, 25.95], [11.14, 6.43, 1.18], [11.14, 6.43, 25.95], [5.08, 2.91, 3.52], [1.03, 0.57, 5.09], [3.07, 1.73, 6.76], [5.11, 2.88, 8.44], [1.06, 0.56, 10.08], [3.03, 1.66, 11.7], [5.31, 3.49, 13.55], [2.8, 1.8, 15.62], [0.96, 0.62, 17.11], [5.04, 2.94, 18.68], [3.02, 1.78, 20.4], [1.0, 0.61, 22.04], [5.05, 2.93, 23.61], [7.1, 6.42, 3.51], [3.06, 4.07, 5.09], [5.1, 5.24, 6.73], [7.12, 6.41, 8.39], [3.12, 4.03, 9.99], [5.11, 5.27, 11.59], [7.39, 6.34, 13.53], [5.06, 5.37, 15.5], [3.02, 4.11, 17.17], [7.05, 6.46, 18.73], [5.04, 5.29, 20.4], [3.02, 4.11, 22.04], [7.08, 6.44, 23.62], [9.13, 2.92, 3.51], [5.08, 0.57, 5.08], [7.12, 1.74, 6.77], [9.15, 2.88, 8.4], [5.11, 0.56, 9.97], [7.2, 1.72, 11.82], [9.15, 3.28, 13.59], [7.06, 1.84, 15.35], [5.03, 0.66, 16.99], [9.07, 2.95, 18.74], [7.06, 1.79, 20.35], [5.05, 0.61, 22.02], [9.1, 2.94, 23.62], [11.15, 6.42, 3.51], [7.11, 4.07, 5.09], [9.15, 5.23, 6.72], [11.18, 6.42, 8.38], [7.11, 4.06, 9.98], [9.2, 5.21, 11.59], [10.92, 6.14, 13.48], [9.16, 5.37, 15.48], [7.02, 4.14, 17.15], [11.1, 6.48, 18.75], [9.09, 5.29, 20.39], [7.07, 4.11, 22.04], [11.12, 6.44, 23.62], [1.02, 0.58, 2.58], [3.05, 1.74, 4.27], [5.09, 2.9, 5.96], [1.04, 0.56, 7.56], [3.06, 1.7, 9.25], [5.16, 2.82, 11.03], [4.03, 1.68, 13.81], [5.05, 2.96, 16.08], [3.0, 1.74, 17.97], [0.99, 0.61, 19.59], [5.05, 2.94, 21.17], [3.02, 1.76, 22.87], [1.01, 0.59, 24.55], [3.04, 4.09, 2.57], [5.08, 5.25, 4.27], [7.12, 6.41, 5.93], [3.08, 4.06, 7.56], [5.09, 5.27, 9.16], [7.14, 6.39, 10.88], [3.14, 3.99, 12.35], [3.07, 4.11, 14.8], [5.01, 5.32, 17.95], [3.02, 4.12, 19.58], [7.07, 6.45, 21.2], [5.05, 5.28, 22.87], [3.04, 4.1, 24.56], [5.07, 0.58, 2.57], [7.11, 1.74, 4.27], [9.14, 2.89, 5.95], [5.09, 0.55, 7.54], [7.16, 1.71, 9.31], [9.17, 2.93, 10.88], [5.2, 0.43, 12.3], [3.02, -0.54, 16.23], [9.04, 3.09, 16.31], [7.05, 1.76, 17.79], [5.03, 0.6, 19.53], [9.09, 2.95, 21.18], [7.07, 1.77, 22.85], [5.06, 0.59, 24.55], [7.09, 4.09, 2.57], [9.13, 5.25, 4.26], [11.17, 6.42, 5.94], [7.13, 4.08, 7.56], [9.16, 5.23, 9.16], [11.16, 6.36, 10.83], [7.19, 4.17, 12.3], [7.16, 4.28, 14.81], [11.12, 6.41, 16.32], [9.07, 5.34, 17.92], [7.05, 4.14, 19.57], [11.12, 6.47, 21.18], [9.1, 5.28, 22.85], [7.08, 4.09, 24.56], [0.32, 0.87, 13.7]]}, "run_times": ["search for forms and paths on the learned potential PET-MAD, 2 runs (127 atoms): 33 to 1,761 s each on 16 vCPUs (AMD EPYC, AMD EPYC 9755).", "r²SCAN relaxations of forms, paths and saddles in the DFT code, 15 runs (127 atoms): 77 to 3,924 s each on 8 vCPUs (AMD EPYC, Intel Xeon).", "search for forms and paths on the learned potential PET-MAD, 12 runs (127 atoms): 2 to 1,246 s each on 8 vCPUs (AMD EPYC, AMD EPYC 9755, Intel Xeon).", "r²SCAN single point, with a search for lower electronic states, in the DFT code, 9 runs (127 atoms): 35 to 45 s each on one H100.", "PBEsol stresses of the perfect crystal, for its lattice, in the DFT code (2 atoms): 5 s on 16 vCPUs (AMD EPYC).", "PBEsol single point, with a search for lower electronic states, in the DFT code, 4 runs (127 atoms): 19 to 25 s each on one H100.", "RPBE stresses of the perfect crystal, for its lattice, in the DFT code (2 atoms): 7 s on 16 vCPUs (AMD EPYC).", "RPBE single point, with a search for lower electronic states, in the DFT code, 5 runs (127 to 128 atoms): 18 to 33 s each on one H100.", "r²SCAN single point, with a search for lower electronic states, in the DFT code, 2 runs (128 atoms): 32 to 71 s each on one H200.", "PBEsol single point, with a search for lower electronic states, in the DFT code, 2 runs (128 atoms): 18 to 24 s each on one H200.", "RPBE single point, with a search for lower electronic states, in the DFT code (128 atoms): 21 s on one H200.", "r²SCAN relaxations of forms, paths and saddles in the DFT code, 2 runs (127 atoms): 9 to 20 s each on one H100.", "force constants on the learned potential PET-MAD, from which DFT's optimiser starts (127 atoms): 69 s on 8 vCPUs (AMD EPYC 9755)."]}